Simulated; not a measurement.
{"series": "Crystals of Ta and Zn", "what_changes": "the composition, and with it the structure", "about": "These values are gathered from the members' own records, and the series may have further members that aren't given here. A pair of members is compared in the methods that have both. The methods disagree on it if two put it in opposite orders, each by more than any stated margin, and it's otherwise too close to tell if one is within that margin. Signs are counted likewise. A percentage is null where the mean size is within the margin. Agreement between methods doesn't show that they're right.", "quantities": [{"quantity": "the static energy of formation from the elements, in eV an atom", "methods_and_checks": ["Plane-wave PAW DFT, with no Hubbard U or spin–orbit coupling. rev-vdW-DF2 made the structures, and the other functionals are single points on those. Each energy had a search for lower electronic states, and is extrapolated to no smearing. optB88-vdW is close kin to rev-vdW-DF2, so their agreement shows little, and RPBE has no dispersion, which leaves layered and molecular crystals strained or unbound. This sort of solid hasn't been checked against measurements here."], "members": [{"member": "Ta6Zn7 in R-3m (166)", "rev-vdW-DF2": -0.089, "r²SCAN+rVV10": -0.164, "optB88-vdW": -0.073, "RPBE": -0.074}, {"member": "TaZn2 in P6_3/mmc (194)", "rev-vdW-DF2": -0.087, "r²SCAN+rVV10": -0.172, "optB88-vdW": -0.068, "RPBE": -0.064}], "agreement": {"margin": 0.01, "all methods": {"on_each_member's_sign": {"agree": 2, "disagree": 0}, "on_each_pair's_order": {"agree": 0, "disagree": 0, "too_close_to_tell": 1}}, "r²SCAN+rVV10 against rev-vdW-DF2": {"on_each_member's_sign": {"agree": 2, "disagree": 0}, "on_each_pair's_order": {"agree": 0, "disagree": 0, "too_close_to_tell": 1}, "mean_difference": -0.08, "mean_absolute_difference_as_percent_of_the_mean_size": 90.9, "mean_absolute_difference_in_changes_between_members_as_percent_of_their_mean_size": null}, "optB88-vdW against rev-vdW-DF2": {"on_each_member's_sign": {"agree": 2, "disagree": 0}, "on_each_pair's_order": {"agree": 0, "disagree": 0, "too_close_to_tell": 1}, "mean_difference": 0.0175, "mean_absolute_difference_as_percent_of_the_mean_size": 19.9, "mean_absolute_difference_in_changes_between_members_as_percent_of_their_mean_size": null}, "RPBE against rev-vdW-DF2": {"on_each_member's_sign": {"agree": 2, "disagree": 0}, "on_each_pair's_order": {"agree": 0, "disagree": 0, "too_close_to_tell": 1}, "mean_difference": 0.019, "mean_absolute_difference_as_percent_of_the_mean_size": 21.6, "mean_absolute_difference_in_changes_between_members_as_percent_of_their_mean_size": null}}}]}